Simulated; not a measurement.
{"formula": "Ce2PaO6", "space_group": "P-3m1", "property": "plasma frequency and Fermi velocity", "method": {"name": "r²SCAN", "program": "The DFT code and BoltzTraP2 26.3.1", "known_error": "In our tests on 28 metals, its plasma frequencies missed the measured ones by 13% in the median and were mostly too high, most of all in the magnets Fe and FeSn, at 1.7 and 2.6 times the measured."}, "notes": ["BoltzTraP2 interpolated the bands from 449 irreducible k-points. The sums over the Fermi surface are at 300 K, without spin–orbit coupling. The plasma frequency is Drude's, unscreened. All electrons are taken to have one mean free path λ, which isn't calculated. Correlations that make electrons heavier are left out.", "In reality an actinide's 5f bands are much changed by spin–orbit coupling and by correlation, which are left out, so these figures are only a rough guide wherever those bands reach the Fermi level.", "These are the figures of the magnetic order that is given, and can change much with that order.", "Where Ce's 4f states lie at the Fermi level, their correlation can make the real velocity and plasma frequency far lower.", "The remaining notes are on the crystal's structure and ground state.", "Few compounds of Pa have been made, so a missing competing phase is likelier than usual.", "r²SCAN leaves the 4f electron of trivalent Ce at the Fermi level, which can make an insulator a metal. A partly filled 4f shell has several states in r²SCAN, and a calculation can end in one that is up to 0.1 eV per atom above the lowest.", "Without a U, r²SCAN can turn an insulating oxide or halide with moments into a metal.", "r²SCAN can give a metal moments that are too large, or that the real one lacks, and can choose the wrong order."], "caution": "Some of these results are doubtful; see the notes after them.", "structure": {"cell": {"a": 3.883, "c": 9.441}, "sites": [["Ce", "2d", "1/3", "2/3", 0.336], ["Pa", "1a", 0, 0, 0], ["O", "2c", 0, 0, 0.2302], ["O", "2d", "1/3", "2/3", 0.0682], ["O", "2d", "1/3", "2/3", 0.5865]], "relaxed_in": "r²SCAN", "starting_structure": "a guess, made by putting other elements into another crystal's structure, and relaxing or resizing it with learned potentials"}, "values": {"plasma_frequency_eV": 0.38, "rms_fermi_velocity_1e5_m_per_s": 0.35, "resistivity_times_mean_free_path_1e-16_ohm_m2": 128, "lowest_plasma_frequency_eV": 0.16, "highest_plasma_frequency_eV": 0.45, "resistivity_times_mean_free_path_along_best_axis_1e-16_ohm_m2": 90.6, "resistivity_times_mean_free_path_along_worst_axis_1e-16_ohm_m2": 718, "spin_polarisation_of_current_percent": 100}, "ground_state": {"method": "r²SCAN", "program": "dft", "energy_above_hull_meV_per_atom": 0, "magnetic_order": "ferromagnetic", "kind_of_order_is_decided_in_this_method": false}, "notes_on_the_results": {"notes": ["The plasma frequency is 0.45 eV in the ab plane and 0.16 along c, with a root mean square of 0.38.", "The resistivity times λ is 90.6 × 10⁻¹⁶ Ω m² in the ab plane and 718 along c, with a harmonic mean of 128.", "The mean plasma frequency is 0.38 eV for the majority spin and 0.00 eV for the minority spin, which add in squares. In these sums the two spins have 0.62 and 0.00 states per eV and atom. With one relaxation time, the current's spin polarisation is 100%, in favour of the majority spin.", "A plasma frequency under 0.2 eV may be mostly the k-mesh's noise.", "The remaining notes are on the crystal's structure and ground state.", "The magnetic order is undecided, since the lowest states are too close to rank with confidence."]}, "run_times": {"this_property": ["r²SCAN single point with band energies, 5 runs (9 atoms, 1,152 k-points, spin-polarised): from 19 s (bands at 320 k-points) to 28 s (bands at 69 k-points) on 16 vCPUs (Intel Xeon), summing to 2.0 min.", "BoltzTraP2, band interpolation and Boltzmann transport, 3 runs (9 atoms, 3 bands): from 2 s (69 irreducible k-points) to 5 s (449 irreducible k-points) on 4 vCPUs (AMD EPYC), summing to 10 s.", "Together these used 32 vCPU-minutes."]}}